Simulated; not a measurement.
{"film": "amorphous In–Ga–Zn oxide (In:Ga:Zn = 1:1:2)", "defect": "one added F", "series": "Added F atoms in amorphous In–Ga–Zn oxide (In:Ga:Zn = 1:1:2), from site to site", "method": "Plane-wave PAW DFT in our DFT code, at the one k-point (¼, ¼, ¼) and at the film's own fixed lattice. r²SCAN found the structures, with the middle of a smooth cutoff at 330 eV in the searches and then at 540 eV. HSE06, DD-PBE0 and HISS are single points at those structures, at 510 eV. DD-PBE0 has 1/ε∞ = 0.28 of exact exchange, by the film's calculated ε∞, and HISS is a double range-separated hybrid. An even number of electrons was relaxed without spin, and then tested for a lower magnetic state in r²SCAN, but not in the hybrids. \"HSE06, relaxed\" is no single point, but has each structure converged again in HSE06. At each charge DFT relaxed starting structures about the site. Where a first round of those gave a form of the wanted sort, with an even number of electrons, a learned potential proposed more. The lowest form of that sort was taken, which needn't be the lowest in the cell. Where hops were searched, it then settled, step by step, into any lower minimum that it reaches with its charge kept, either over less than 0.2 eV or, if that minimum is no hop away, by a way no higher than its lowest hop. The film wasn't annealed about it. Only the ion F⁻ was searched, between the film's atoms or in the place of an O that it pushes out. The first starts lay within about 3.5 Å of the chosen O, and were followed wherever they relaxed to. A hop moves the defect by over 1.5 Å, or changes which anions are bonded to each other. It keeps its charge all the way, and in r²SCAN has a barrier back of at least 0.15 eV. Ways on which the charge leaves for a band weren't aimed at, and don't count. A move of under 2.5 Å counts only if the ion both loses a metal and gains one. Changing places with an O was hardly searched. A hop may only cross the void that it's in, and leaving that can take several times as much, so the lowest doesn't show how mobile it is. A hop's barrier is r²SCAN's highest saddle over the start, with no zero-point energy or correction for images. Where it has several, those within 0.1 eV of that one were tested too, and some lower ones, as where its prefactor is large. Its rate adds the waiting time over any of them that lengthens the wait by a quarter or more in some method. An untested one may still be the slowest. A rate is along that one way, and counts no time in any minimum but the start. A hop's end may fall further. A single hop may be undone, so these aren't the activation energies of diffusion. Climbing-image nudged elastic bands (NEBs) ran towards the likeliest neighbouring minima. A saddle was sought at each hump, and any that converged was relaxed down both sides, until saddles, or NEBs with no hump, joined the two ends, or a few rounds had run. The lowest hops found are given, with each sort of end in turn. Rates are from harmonic transition-state theory with quantum modes and no thermal expansion, times Skodje and Truhlar's tunnelling factor for a parabolic barrier. A prefactor is one saddle's rate divided by exp(−barrier/kT), so it includes the zero-point energy, which the barrier leaves out. Every method's rate has r²SCAN's prefactor, in which any other mode within 15 cm⁻¹ of zero counts as 15. The modes are the whole cell's, at the lower cutoff. Structures and charges are r²SCAN's. A way that was still unjoined after a few rounds of NEBs was dropped, unless those put it under every joined hop, in which case more were run. In, Ga and Zn count as bonded to O, F or N within 2.65, 2.35 and 2.5 Å, and to Cl within 0.35 more. Two anions are bonded within 2.1 Å, or 2.3 with Cl. A metal's count of O leaves out an added O₂. Its bond to O is broken or made if it passes that length by 0.15 Å on both sides.", "film's_making": "The film is modelled by 8 cubic, periodic and stoichiometric cells of 162 atoms, with no surface and no hydrogen of their own. A learned potential cooled each from a melt, at 30 K/ps from 1,900 to 700 K, at no pressure. Most compositions were cooled more slowly, but those like this one then tend to crystallise. r²SCAN relaxed the cells to zero pressure, though a cube keeps a shear stress of about 1 GPa, and aged them: it put a vacancy (neutral, and +2) or a proton at each O, or a hydride beside each metal atom, relaxed, undid that and relaxed again, and kept any form that was over 0.04 eV lower with no O–O or metal–metal bond. A wider search can still find lower ones. A sputtered or ALD film isn't made so, and its structure may differ.", "known_errors": "At 14 sites of seven such defects in two compositions, r²SCAN's search was repeated with about twice the starts and paths. Two, of F and Cl in an O's place, found lower starts and hadn't ended. Of the others' 14 lowest barriers, eight stayed within 0.05 eV, and six fell, by 3 to 23%, so a lower hop is often missed. Converged again in cells four times as large, in r²SCAN at the lower cutoff, 13 barriers moved by 0.06 eV (root mean square; 4% of their mean), and one of them by about 20%. Another, which moves 26 atoms, didn't converge there. At the same structures, 94 r²SCAN barriers, none of them O₂'s, differed in VASP by 0.05 eV (root mean square; 4% of their mean), and the oxide ion's by 9%. Against the RPA at the same structures, 131 barriers of F, Cl, N₂ and the oxide ion differed by 8% in r²SCAN, 4% in HSE06, 5% in DD-PBE0 and 14% in HISS (root mean squares, over their mean of 1.3 eV). These defects' prefactors weren't tested, and nor was the harmonic approximation.", "lab_check": "We know of no measured barrier or rate that is surely this defect's, so these values are unchecked.", "cell": {"atoms": "In18 Ga18 Zn36 O90", "side_Å": 12.81, "film's_density_g/cm³": 5.67}, "site": "cell 1, site 73, an O that was chosen at random, apart from its cell's others", "charges": [{"charge": "−1", "start": {"it_is": "a fluoride ion", "its_anions": [{"atom": "F", "its_metals_(and_how_many_O_each_has)": "In at 2.19 Å (5 O), In at 2.20 Å (5 O), Zn at 2.27 Å (4 O)", "Bader_charge_e": -0.8}]}, "search": "42 relaxations at neighbouring places, 38 NEBs and 29 saddles, some of which may be the same", "hops": [{"hop": "F moves to another place", "its_move_Å": 2.58, "its_metals": {"kept": "Zn", "lost": "In2", "gained": "Zn2"}, "saddles_on_the_way": 2, "film's_change": {"furthest_move": "F by 2.58 Å", "move_over_0.5_Å": "1 F, 5 O and 2 Zn", "bonds_broken": "2 Ga–O and 1 Zn–O", "bonds_made": "2 In–O, 1 Ga–O and 2 Zn–O"}, "saddle": {"its_unstable_mode_moves_most": "F", "its_anions": [{"atom": "F", "its_metals_(and_how_many_O_each_has)": "Zn at 2.04 Å (4 O), Zn at 2.27 Å (4 O), Zn at 2.33 Å (4 O), In at 2.41 Å (5 O)", "Bader_charge_e": -0.81}], "atoms_within_3.5_Å_of_the_moving_F_xyz": "F 0.00 0.00 0.00; Zn -0.52 0.23 -1.95; Zn -0.14 0.54 2.21; Zn -0.90 -2.03 0.71; In 1.72 1.68 -0.12; O 1.72 0.50 1.68; O -1.44 -1.64 -1.24; O 0.12 2.11 -1.43; O -1.29 -0.99 2.35; O 1.03 -2.65 0.81; Zn -2.98 -0.58 -0.87; In 2.88 -1.33 0.70; O 0.74 0.12 -3.37; O -1.05 2.26 2.39", "imaginary_wavenumber_cm⁻¹": 76}, "end": {"it_is": "a fluoride ion", "its_anions": [{"atom": "F", "its_metals_(and_how_many_O_each_has)": "Zn at 2.04 Å (4 O), Zn at 2.15 Å (4 O), Zn at 2.28 Å (4 O)", "Bader_charge_e": -0.81}]}, "end_over_the_start_eV": {"r²SCAN": 0.76, "HSE06": 0.71, "DD-PBE0": 0.68, "HISS": 0.61, "HSE06, relaxed": 0.72}, "barrier_eV": {"r²SCAN": 0.92, "HSE06": 0.91, "DD-PBE0": 0.89, "HISS": 0.83, "HSE06, relaxed": 0.91}, "barrier's_range_across_methods": {"eV": 0.1, "percent_of_their_mean": 11}, "zero-point_change_eV": 0.03, "rates": {"100 °C": {"prefactor_THz": 2.0, "log10_of_the_rate_per_second": {"r²SCAN": -0.2, "HSE06": 0.0, "DD-PBE0": 0.3, "HISS": 1.1, "HSE06, relaxed": 0.0}, "range_in_decades": 1.3}, "250 °C": {"prefactor_THz": 2.4, "log10_of_the_rate_per_second": {"r²SCAN": 3.5, "HSE06": 3.6, "DD-PBE0": 3.8, "HISS": 4.4, "HSE06, relaxed": 3.6}, "range_in_decades": 0.9}, "400 °C": {"prefactor_THz": 2.6, "log10_of_the_rate_per_second": {"r²SCAN": 5.5, "HSE06": 5.6, "DD-PBE0": 5.8, "HISS": 6.2, "HSE06, relaxed": 5.6}, "range_in_decades": 0.7}}}, {"hop": "F moves to another place", "its_move_Å": 3.97, "its_metals": {"kept": "none", "lost": "In2Zn", "gained": "GaZn2"}, "saddles_on_the_way": 2, "film's_change": {"furthest_move": "F by 3.97 Å", "move_over_0.5_Å": "1 F, 3 O, 1 Ga and 3 Zn", "bonds_broken": "2 Ga–O and 2 Zn–O", "bonds_made": "1 In–O, 1 Ga–O and 2 Zn–O"}, "saddle": {"its_unstable_mode_moves_most": "F", "its_anions": [{"atom": "F", "its_metals_(and_how_many_O_each_has)": "Ga at 1.93 Å (4 O)", "Bader_charge_e": -0.82}], "atoms_within_3.5_Å_of_the_moving_F_xyz": "F 0.00 0.00 0.00; Ga 1.50 0.82 0.89; Ga -1.48 -0.52 -1.77; O 0.70 2.41 0.27; O 1.77 -0.84 1.74; Zn -0.60 2.32 -1.19; O -2.17 1.08 -1.20; O 0.04 -1.41 -2.42; O -2.07 -2.01 -0.91; Zn -3.01 0.93 0.52; O 3.18 0.81 0.14; O 0.02 -3.26 0.62; O 1.21 1.45 2.76; Zn 1.03 0.25 -3.18; In 0.50 -0.71 3.37", "imaginary_wavenumber_cm⁻¹": 63}, "end": {"it_is": "a fluoride ion", "its_anions": [{"atom": "F", "its_metals_(and_how_many_O_each_has)": "Ga at 2.00 Å (4 O), Zn at 2.16 Å (4 O), Zn at 2.16 Å (4 O)", "Bader_charge_e": -0.81}]}, "end_over_the_start_eV": {"r²SCAN": 0.71, "HSE06": 0.69, "DD-PBE0": 0.69, "HISS": 0.66, "HSE06, relaxed": 0.71}, "barrier_eV": {"r²SCAN": 1.23, "HSE06": 1.19, "DD-PBE0": 1.2, "HISS": 1.22, "HSE06, relaxed": 1.21}, "barrier's_range_across_methods": {"eV": 0.03, "percent_of_their_mean": 3}, "zero-point_change_eV": 0.0, "rates": {"100 °C": {"prefactor_THz": 9.8, "log10_of_the_rate_per_second": {"r²SCAN": -3.6, "HSE06": -3.1, "DD-PBE0": -3.2, "HISS": -3.5, "HSE06, relaxed": -3.3}, "range_in_decades": 0.5}, "250 °C": {"prefactor_THz": 11.0, "log10_of_the_rate_per_second": {"r²SCAN": 1.2, "HSE06": 1.5, "DD-PBE0": 1.5, "HISS": 1.3, "HSE06, relaxed": 1.4}, "range_in_decades": 0.3}, "400 °C": {"prefactor_THz": 11.0, "log10_of_the_rate_per_second": {"r²SCAN": 3.9, "HSE06": 4.1, "DD-PBE0": 4.1, "HISS": 3.9, "HSE06, relaxed": 4.0}, "range_in_decades": 0.3}}}], "barriers_of_the_other_hops_that_were_found,_in_r²SCAN_at_the_lower_cutoff_eV": [1.63, 1.7, 2.2, 2.32], "notes": ["While its hops were searched, it settled 0.18 eV under the first search's lowest form, in r²SCAN, and they start from there."]}], "note_on_the_runs": "A run of rough relaxations has up to four, with the time of all and the steps of the longest.", "run_times": ["rough r²SCAN relaxations of a search, in our DFT code, 12 runs (163 atoms): 400 to 1,412 s each on 4 vCPUs (AMD EPYC, AMD EPYC 9755, Intel Xeon).", "rough r²SCAN bands, with their saddles and descents, in our DFT code, 38 runs (163 atoms): 167 to 10,077 s each on 4 vCPUs (AMD EPYC, AMD EPYC 9755, Intel Xeon).", "r²SCAN saddle search and single point, in our DFT code, 2 runs (163 atoms): 240 to 716 s each on 8 vCPUs (AMD EPYC, Intel Xeon).", "single points in HSE06, DD-PBE0, HISS, with the search for lower states, in our DFT code, 4 runs (163 atoms): 39 to 60 s each on one H100.", "HSE06 saddle search and single point, in our DFT code, 2 runs (163 atoms): 27 to 28 s each on one H100.", "r²SCAN relaxation and single point, in our DFT code, 2 runs (163 atoms): 166 to 626 s each on 8 vCPUs (AMD EPYC, Intel Xeon).", "HSE06 relaxation and single point, in our DFT code, 2 runs (163 atoms): 23 to 24 s each on one H100.", "the whole cell's rough r²SCAN force constants, by finite differences, in our DFT code, 3 runs (163 atoms): 206 to 245 s each on one H100."]}